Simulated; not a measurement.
{"series": "Adsorption of pyridine on amorphous HfO₂", "what_changes": "how the surface is ended", "about": "These values are gathered from the members' own records, and the series may have further members that aren't given here. A pair of members is compared in the methods that have both. The methods disagree on it if two put it in opposite orders, each by more than any stated margin, and it's otherwise too close to tell if one is within that margin. Signs are counted likewise. A percentage is null where the mean size is within the margin. Agreement between methods doesn't show that they're right.", "quantities": [{"quantity": "adsorption energy, in eV", "methods_and_checks": ["Plane-wave PAW DFT, with one adsorbate in a periodic slab's cell. A learned potential proposed the poses, r²SCAN+rVV10 relaxed the best, and the other functionals took its lowest structure, which they relaxed again on metals and left as it was elsewhere, so another form may be lower in them. Each value is for the lowest structure found in which the adsorbate stays whole, counted from the clean slab and the free adsorbate, and is negative for binding. A member that reacted in every start, or in effect in its lowest structure, is missing. Reactions weren't searched for and no barrier was calculated, so a member with no remark on a lower product may be only metastable too. Members can also differ in their cell, as each one's coverage shows, and unlike surfaces in their slab's thickness and in how fully they're ended."], "members": [{"member": "bare amorphous HfO₂", "note": "0.8 per nm²; N bonded to the surface's Hf at 2.32 Å; its class is unchecked against measurements", "r²SCAN+rVV10": -1.91, "rev-vdW-DF2": -1.71, "RPBE-D3": -1.58, "HSE06-D3": -1.95, "ωB97M-V": -1.96}, {"member": "amorphous HfO₂ with 6.7 F per nm²", "note": "0.8 per nm²; N bonded to the surface's Hf at 2.46 Å, reaching below the outermost atoms; counted from a metastable form of the clean slab; its class is unchecked against measurements", "r²SCAN+rVV10": -1.68, "rev-vdW-DF2": -1.48, "RPBE-D3": -1.5, "HSE06-D3": -1.79, "ωB97M-V": -1.77}, {"member": "amorphous HfO₂ with 6.7 OH per nm²", "note": "0.8 per nm²; N bonded to the surface's Hf at 2.52 Å, reaching below the outermost atoms; its class is unchecked against measurements", "r²SCAN+rVV10": -1.37, "rev-vdW-DF2": -1.19, "RPBE-D3": -1.26, "HSE06-D3": -1.48, "ωB97M-V": -1.47}], "agreement": {"margin": 0.05, "all methods": {"on_each_member's_sign": {"agree": 3, "disagree": 0}, "on_each_pair's_order": {"agree": 3, "disagree": 0}}, "rev-vdW-DF2 against r²SCAN+rVV10": {"on_each_member's_sign": {"agree": 3, "disagree": 0}, "on_each_pair's_order": {"agree": 3, "disagree": 0}, "mean_difference": 0.193, "mean_absolute_difference_as_percent_of_the_mean_size": 11.7, "mean_absolute_difference_in_changes_between_members_as_percent_of_their_mean_size": 3.7}, "RPBE-D3 against r²SCAN+rVV10": {"on_each_member's_sign": {"agree": 3, "disagree": 0}, "on_each_pair's_order": {"agree": 3, "disagree": 0}, "mean_difference": 0.207, "mean_absolute_difference_as_percent_of_the_mean_size": 12.5, "mean_absolute_difference_in_changes_between_members_as_percent_of_their_mean_size": 40.7}, "HSE06-D3 against r²SCAN+rVV10": {"on_each_member's_sign": {"agree": 3, "disagree": 0}, "on_each_pair's_order": {"agree": 3, "disagree": 0}, "mean_difference": -0.0867, "mean_absolute_difference_as_percent_of_the_mean_size": 5.2, "mean_absolute_difference_in_changes_between_members_as_percent_of_their_mean_size": 13.0}, "ωB97M-V against r²SCAN+rVV10": {"on_each_member's_sign": {"agree": 3, "disagree": 0}, "on_each_pair's_order": {"agree": 3, "disagree": 0}, "mean_difference": -0.08, "mean_absolute_difference_as_percent_of_the_mean_size": 4.8, "mean_absolute_difference_in_changes_between_members_as_percent_of_their_mean_size": 9.3}}}]}